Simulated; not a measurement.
{"property": "segregation of a dopant, solute or vacancy to a planar fault", "host": "MoSi2", "host_structure": "C11b", "fault": "stacking fault on (1 1 0), with a shift of 1/4[1 -1 1]", "guest": "Fe on a site of Mo", "series": ["Guests on sites of Mo at the stacking fault on (1 1 0), with a shift of 1/4[1 -1 1] in C11b MoSi2"], "definition": "A segregation energy is that of the cell with the guest at a site, less that with it at the reference, 12.4 Å from the fault's middle. A negative one means that the fault binds the guest.", "method": "r²SCAN, with plane waves and PAW, in a fixed periodic cell of 132 sites, in which the faults lie 25 Å apart and the guest 9.0 Å from its images. The learned potential PET-MAD, which knows no charge, relaxed 15 starts, with the guest or its neighbours pushed off each site. r²SCAN relaxed every atom, from each ideal site, keeping each start's symmetry. The plane waves faded out smoothly about a cutoff of 510 eV, with Gaussian smearing of 0.2 eV, and energies are taken to zero width. It was relaxed on 3×3×1 k-points, and its energy is on 8×8×2. The DFT code's search for lower electronic states ran on each final structure, on the coarser mesh, and included magnetic ones. PBEsol and RPBE repeated the main sites as single points on r²SCAN's structures, at 390 and 390 eV. The structures were scaled by 0.998 for PBEsol and 1.010 for RPBE, which brings the pure host to that functional's own volume. There is no spin–orbit coupling, and no vibration or temperature. Neighbours are listed out to 3.14 Å, or to 1.22 times the nearest one's distance if that is more.", "known_errors": "These segregation energies haven't been checked against measurements. Wider or longer cells, or denser k-meshes, moved the energies of ten substitutional solutes in nonmagnetic elemental metals by 0.005 eV (5%) on average, and at most by 0.02. Larger cells weren't tried in compounds. A search with three times the starts and no symmetry changed one of 13 cases drawn at random, none of them an interstitial, by over 0.01 eV. That was Ni in TiN, by 0.06, which can leave its site in several directions. A metal's expansion is an estimate, corrected by the finer mesh's stress and a guessed stiffness, and can differ by 0.05 Å from its relaxed structure's.", "doubts": ["Some of these results are doubtful; see the notes after them."], "segregation_energy_on_the_site_nearest_the_fault's_middle_eV": {"r2SCAN": 0.296, "PBEsol": 0.082, "RPBE": 0.151}, "agreement": "The methods agree on the sign. They span 0.214, or 121% of their mean size.", "lowest_site_near_the_fault": {"height_ang": -3.35, "segregation_energy_eV": {"r2SCAN": -0.038, "PBEsol": 0.005, "RPBE": -0.014}}, "sites": [{"height_ang": -1.1, "segregation_energy_eV": {"r2SCAN": 0.296, "PBEsol": 0.082, "RPBE": 0.151}, "r2SCAN": {"without_the_guest": {"neighbours_ang": "2 Si at 2.573, 4 Si at 2.595, 2 Si at 2.606, 2 Si at 2.630", "bader_charge_e": 0.14}, "neighbours_ang": "2 Si at 2.522, 2 Si at 2.550, 2 Si at 2.572, 2 Si at 2.583, 2 Si at 2.619", "move_off_the_site_ang": 0.03, "bader_charge_e": 0.04, "moment_muB": 1.49, "segregation_on_the_coarser_mesh_eV": 0.289}}, {"height_ang": -3.35, "segregation_energy_eV": {"r2SCAN": -0.038, "PBEsol": 0.005, "RPBE": -0.014}, "r2SCAN": {"without_the_guest": {"neighbours_ang": "2 Si at 2.596, 2 Si at 2.601, 2 Si at 2.607, 2 Si at 2.612, 2 Si at 2.623", "bader_charge_e": 0.16}, "neighbours_ang": "2 Si at 2.528, 2 Si at 2.554, 2 Si at 2.564, 2 Si at 2.600, 2 Si at 2.621", "move_off_the_site_ang": 0.06, "bader_charge_e": 0.11, "moment_muB": 1.88, "segregation_on_the_coarser_mesh_eV": -0.06}}, {"height_ang": -5.61, "segregation_energy_eV": {"r2SCAN": 0.0}, "r2SCAN": {"without_the_guest": {"neighbours_ang": "2 Si at 2.597, 4 Si at 2.603, 2 Si at 2.609, 2 Si at 2.624", "bader_charge_e": 0.16}, "neighbours_ang": "2 Si at 2.554, 6 Si at 2.563, 2 Si at 2.630", "move_off_the_site_ang": 0.0, "bader_charge_e": 0.09, "moment_muB": 1.82, "segregation_on_the_coarser_mesh_eV": -0.012}}, {"height_ang": -10.15, "segregation_energy_eV": {"r2SCAN": 0.007}, "r2SCAN": {"without_the_guest": {"neighbours_ang": "8 Si at 2.604, 2 Si at 2.622", "bader_charge_e": 0.16}, "neighbours_ang": "4 Si at 2.559, 4 Si at 2.564, 2 Si at 2.627", "move_off_the_site_ang": 0.0, "bader_charge_e": 0.09, "moment_muB": 1.82, "segregation_on_the_coarser_mesh_eV": 0.004}}, {"height_ang": -12.41, "role": "the reference", "stands_at_eV": 0.0, "r2SCAN": {"without_the_guest": {"neighbours_ang": "8 Si at 2.604, 2 Si at 2.622", "bader_charge_e": 0.16}, "neighbours_ang": "8 Si at 2.562, 2 Si at 2.627", "move_off_the_site_ang": 0.0, "bader_charge_e": 0.09, "moment_muB": 1.82}}], "relaxation_volume_at_the_reference_from_the_cell's_pressure_r2SCAN_ang3": -3.5, "clean_fault_r2SCAN": {"energy_mJ_per_m2": 323, "expansion_along_the_normal_ang": -0.08, "volume_for_each_site_ang3": 13.32}, "perfect_crystal_r2SCAN": {"space_group": "I4/mmm (139)", "unstrained_cell_to_which_the_indices_refer": {"a_ang": 3.202, "b_ang": 3.202, "c_ang": 7.818, "alpha": 90.0, "beta": 90.0, "gamma": 90.0}, "bulk_modulus_at_fixed_shape_and_sites_GPa": 222}, "structures_r2SCAN": {"about": "The atoms are those nearest the guest, in Å from it, with z along the fault's normal.", "cell_ang": [[9.035, 0.0, 0.0], [4.496, 7.837, 0.0], [-2.259, 0.0, 24.824]], "at_a_height_of_-1.1_ang": ["Fe 0.000 0.000 0.000", "Si 1.098 0.636 -2.179", "Si -1.099 -0.638 -2.178", "Si 0.003 -1.272 2.210", "Si -0.005 1.271 2.210", "Si 2.214 1.307 0.044", "Si -2.214 -1.308 0.044", "Si 0.014 2.583 0.005", "Si -0.014 -2.583 0.004", "Si -2.269 1.307 0.026", "Si 2.268 -1.309 0.026", "Mo -1.140 1.957 -2.193", "Mo 1.140 -1.958 -2.194", "Mo 2.245 0.010 2.231", "Mo -2.247 -0.010 2.231", "Si 2.242 -2.597 2.239", "Si -2.244 2.597 2.239", "Si 1.131 3.270 -2.226", "Si -3.407 0.649 -2.214", "Si 3.406 -0.651 -2.214", "Si -1.131 -3.271 -2.226", "Si 2.263 2.605 2.245", "Si -2.265 -2.605 2.245", "Mo -0.001 -0.001 -4.456", "Mo 3.372 1.949 -2.191", "Mo -3.372 -1.950 -2.191", "Mo -0.011 3.894 2.226", "Mo 0.009 -3.894 2.226", "Mo 2.248 3.918 0.025", "Mo -4.517 0.000 0.050"], "at_the_reference": ["Fe 0.000 0.000 0.000", "Si -1.095 -0.635 2.225", "Si -1.095 -0.633 -2.225", "Si 1.095 0.633 2.225", "Si 1.095 0.635 -2.225", "Si -0.023 2.564 0.000", "Si -2.213 1.296 0.000", "Si 2.213 -1.296 0.000", "Si 0.023 -2.564 0.000", "Si -2.273 -1.317 0.000", "Si 2.273 1.317 0.000", "Mo -1.137 1.963 2.266", "Mo 1.137 -1.963 -2.266", "Mo -1.138 1.965 -2.266", "Mo 1.138 -1.965 2.266", "Si -3.397 0.649 2.264", "Si 1.127 3.269 2.264", "Si -1.127 -3.269 -2.264", "Si 3.397 -0.649 -2.264", "Si -3.397 0.650 -2.264", "Si 1.127 3.270 -2.264", "Si -1.127 -3.270 2.264", "Si 3.397 -0.650 2.264", "Mo -3.373 -1.954 2.254", "Mo -3.374 -1.953 -2.254", "Mo 3.374 1.953 2.254", "Mo 3.373 1.954 -2.254", "Mo 2.248 3.918 0.000", "Mo 4.517 0.000 0.000", "Mo 0.000 0.001 -4.520"]}, "notes_on_the_results": {"doubts": ["In PBEsol the largest moments at the main sites are 1.26, 0 and 1.38 μB, unlike r²SCAN's, so its energies are of another magnetic state."]}, "run_times": ["r²SCAN relaxation of the perfect crystal, in the DFT code (3 atoms): 56 s on 8 vCPUs (AMD EPYC).", "a search of a boundary's structures on the learned potential PET-MAD (33 atoms): 34 s on 16 vCPUs (Intel Xeon).", "r²SCAN relaxation of a fault, with single points of it and of the perfect crystal, in the DFT code (33 atoms): 749 s on 16 vCPUs (AMD EPYC).", "a search of a guest's sites and forms on the learned potential PET-MAD (132 atoms): 48 s on 16 vCPUs (AMD EPYC).", "r²SCAN runs of the wide cell without a guest, in the DFT code, 2 runs (132 atoms): 306 to 1,625 s each on 16 vCPUs (AMD EPYC, Intel Xeon).", "r²SCAN relaxation and single point of a guest at one site, in the DFT code, 4 runs (132 atoms): 774 to 3,963 s each on 32 vCPUs (AMD EPYC, AMD EPYC 9755, Intel Xeon).", "r²SCAN relaxation and single point of a guest at one site, in the DFT code (132 atoms): 758 s on 16 vCPUs (AMD EPYC).", "PBEsol search for the perfect crystal's volume, in the DFT code (3 atoms): 12 s on 8 vCPUs (AMD EPYC).", "PBEsol single points on r²SCAN's structures, in the DFT code (132 atoms): 957 s on 16 vCPUs (AMD EPYC 9755).", "PBEsol single points on r²SCAN's structures, in the DFT code, 2 runs (132 atoms): 699 to 1,013 s each on 32 vCPUs (AMD EPYC 9755, Intel Xeon).", "RPBE search for the perfect crystal's volume, in the DFT code (3 atoms): 15 s on 8 vCPUs (AMD EPYC).", "RPBE single points on r²SCAN's structures, in the DFT code (132 atoms): 311 s on 16 vCPUs (AMD EPYC).", "RPBE single points on r²SCAN's structures, in the DFT code, 2 runs (132 atoms): 606 to 718 s each on 32 vCPUs (AMD EPYC, AMD EPYC 9755)."]}